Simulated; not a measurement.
{"material": "Pm-3m TmTl(110) on Fm-3m CaF₂(110)", "family": "metals on semiconductors and insulators", "design": {"substrate": "CaF2", "film": "TmTl", "fit": 1}, "method": "One abrupt interface between two stoichiometric slabs in vacuum, at 0 K, with the film strained to the substrate. Indices are on the axes of each space group's standard setting. Each crystal was relaxed beforehand in r²SCAN+rVV10 in VASP. The learned potential PET-MAD ranked its faces and endings, and with D3 chose the arrangement, and but for magnetic metals and some other magnets set the film's thinning and inner displacements and each slab's far face, which DFT holds as they are. r²SCAN+rVV10 in our DFT code (PAW, 480 eV, dipole correction) relaxed up to 6 Å on each side of the interface, and the same atoms of each slab alone, for up to three pairs of endings. The values are those of the pair with the highest work of separation less the cost of its two cuts, which is the potential's less what the bare slabs gain in DFT. Band edges are those of the unstrained bulk crystals in HSE06, plus any spin–orbit shift from r²SCAN in VASP, lined up by the atoms' potentials in each slab's middle, and followed to the interface along any field there.", "check_against_measurements": {"summary": "The barriers were compared with published measurements on 249 pairs, whatever face was measured and with a pair's two barriers related by its measured gap, and were 0.45 eV off for electrons and 0.53 for holes (root mean square), with the largest misses on wide gaps. Their differences between two substrates under one metal beat predicting none, though for electrons only narrowly without the gaps of over 5 eV, but those between two metals on one substrate didn't: they were 0.44 eV off against 0.38, though 70% of those measured at 0.2 eV or more had the right sign. The works were compared with those of 62 pairs, mostly from liquid drops on ceramics or glass and then raised by 28% (the median by which the solid metals' calculated surface energies exceed their liquids' measured surface tensions), and were 0.76 J/m² too high on average, most of all on nitrides, SiC and diamond, and their differences were worse than predicting none (1.04 against 0.54 J/m²). The dipole is unchecked. Where two metals' barriers were calculated to differ by 0.65 eV or more, the measured difference was typically a third of that, so a ranking of metals is the calculation's, and may not hold in real contacts. The 25 electron barriers that were calculated at 0.6 eV or less, with 1.5 eV or more for holes, were 0.5 eV too low on average. About a fifth of the library was added after this comparison: most of its magnets, ordered alloys and semimetals, every crystal of over 24 atoms, and those with Pr, Nd or a noble gas. Eleven electron barriers with those metals, seven of them Cr's, were then 0.77 eV off, or 0.43 without Cr on BN, which was 2.2 eV too low. Three more were stopped unfinished.", "properties": {"electron barrier": {"bar": "missed, with an error in a change of substrate of 0.63 eV, against a bar of 0.40 and 1.31 for predicting no change", "least_change_taken_as_resolved": "0.65 eV"}, "hole barrier": {"bar": "missed, with an error in a change of substrate of 0.80 eV, against a bar of 0.40 and 1.71 for predicting no change", "least_change_taken_as_resolved": "0.8 eV"}}, "failed": {"a barrier's change between two metals on one substrate": "an error of 0.44 eV, against a bar of 0.40 and 0.38 for predicting no change", "work of separation": "an error in a change of 1.04 J/m², against a bar of 0.45 and 0.54 for predicting no change"}}, "known_limit": "Against measurements of liquid metals on crystals with a gap, this method's works of separation did worse than predicting no change. They are those of ideal, clean faces, and can be many times the measured ones, above all on diamond, SiC and nitrides. Where our DFT code holds a lanthanide's 4f shell in the core, it uses pslibrary's PAW files with an added f projector. That projector was set by agreement with VASP, so a repeat in VASP isn't wholly independent. Our DFT code often warns that a k-mesh, which is shifted off Γ, lacks the crystal's symmetry. For 107 bulk crystals with that warning, the HSE06 gaps were within 0.1 eV of VASP's. Its effect on the slabs is untested.", "warnings": ["The 4f electrons of Tm are held in the core, as for a trivalent atom, by pslibrary's PAW files with an added f projector that was set by agreement with VASP.", "Nothing tests how far the two crystals would react in time, or whether this interface could be grown. Other faces, endings or oxygen contents can give very different values."], "substrate": {"formula": "CaF2", "space_group": "Fm-3m", "lattice_lengths_A": [5.427, 5.427, 5.427], "face": "(110)", "cells_in_the_ending": 1, "outer_planes_before_relaxing": "CaF₂, CaF₂ at 1.9 Å", "on_the_relaxed_bare_face": "each element's outermost atom lies at a depth of 0.0 Å for F and 0.2 Å for Ca", "hse06_gap_eV": 9.49, "r2scan_rvv10_gap_without_spin_orbit_coupling_eV": 7.94, "spin_orbit_coupling_included": false, "bare_ionisation_energy_eV": 8.77, "bare_electron_affinity_eV": -0.72}, "film": {"formula": "TmTl", "space_group": "Pm-3m", "lattice_lengths_A": [3.707, 3.707, 3.707], "face": "(110)", "cells_in_the_ending": 1, "outer_planes_before_relaxing": "TmTl, TmTl at 2.6 Å", "on_the_relaxed_bare_face": "each element's outermost atom lies at a depth of 0.0 Å for Tl and 0.1 Å for Tm", "note": "The lattice lengths are the unstrained crystal's, and the bare levels the strained film's.", "bare_work_function_eV": 3.81}, "fit": "1 cell of TmTl(110) on 1 of CaF₂(110), with [001] along [1-10], in 20.8 Å² and 40 atoms; the film is strained by +3.5% and +3.5% in the plane and −3.5% along its normal", "values": {"electron_barrier_eV": 1.33, "hole_barrier_eV": 8.16, "work_of_separation_J_per_m2": 1.2, "shortest_distance_across_A": 2.31, "interface_dipole_eV": 3.19}, "standard_errors": {}, "definitions": {"electron_barrier_eV": "The substrate's conduction edge less the Fermi level.", "hole_barrier_eV": "The Fermi level less the substrate's valence edge.", "work_of_separation_J_per_m2": "The energy to part the interface into two relaxed slabs, with the film still strained.", "shortest_distance_across_A": "The shortest distance between an atom of the substrate and one of the film.", "interface_dipole_eV": "How far joining raises the film's levels against the substrate's, from where a common vacuum level puts them."}, "search": ["the learned potential PET-MAD, with D3's dispersion, relaxed 32 placings, and has a work of separation of 1.59 J/m² for this one", "CaF₂ ends, before relaxing and in one cell of its face, in CaF₂, CaF₂ at 1.9 Å", "TmTl ends, before relaxing and in one cell of its face, in TmTl, TmTl at 2.6 Å", "the potential has no spin, and was given Y in place of Tm"], "other_endings": [], "bonding": "shortest distance across 2.31 Å (Tm–F, the film's atom first); contacts within 1.17 times their covalent radii and 0.7 Å of both atoms' shortest: Tm–F 9.6 per nm² at 2.31 Å, Tl–Ca 4.8 per nm² at 2.99 Å", "structure": {"cell_A": [[3.837, 0.0, 0.0], [0.0, 5.427, 0.0], [0.0, 0.0, 44.8]], "symbols": "Ca F F Ca F F Ca F F Ca F F Ca F F Ca F F Ca F F Ca F F Ca F F Ca F F Tm Tl Tm Tl Tm Tl Tm Tl Tm Tl", "substrate_atoms": 30, "positions_from_the_learned_potential_A": [[1.92, 2.71, 7.29], [0.0, 4.0, 7.11], [0.0, 1.43, 7.1], [0.0, 5.43, 8.96], [1.92, 1.35, 9.07], [1.92, 4.08, 9.07], [1.92, 2.71, 10.99], [0.0, 4.07, 10.95], [0.0, 1.35, 10.95], [0.0, 0.0, 12.88], [1.92, 1.36, 12.88], [1.92, 4.07, 12.88], [1.92, 2.71, 14.8], [0.0, 4.07, 14.8], [0.0, 1.36, 14.8], [0.0, 0.0, 16.72], [1.92, 1.36, 16.72], [1.92, 4.07, 16.72], [1.92, 2.71, 18.64], [0.0, 4.07, 18.64], [0.0, 1.36, 18.64], [3.83, 0.0, 20.48], [1.92, 1.36, 20.61], [1.92, 4.07, 20.61], [1.92, 2.71, 22.46], [3.84, 4.06, 22.55], [3.83, 1.36, 22.53], [3.83, 0.01, 24.34], [1.92, 1.4, 24.54], [1.92, 4.01, 24.59], [1.91, 2.47, 37.56], [3.83, 5.19, 37.7], [1.91, 5.18, 34.97], [3.83, 2.47, 34.96], [1.91, 2.47, 32.37], [3.83, 5.18, 32.37], [1.91, 5.07, 29.83], [3.83, 2.37, 29.64], [1.92, 2.67, 26.54], [3.83, 0.07, 27.38]], "relaxed_positions_A": [[1.92, 2.71, 7.29], [0.0, 4.0, 7.11], [0.0, 1.43, 7.1], [0.0, 5.43, 8.96], [1.92, 1.35, 9.07], [1.92, 4.08, 9.07], [1.92, 2.71, 10.99], [0.0, 4.07, 10.95], [0.0, 1.35, 10.95], [0.0, 0.0, 12.88], [1.92, 1.36, 12.88], [1.92, 4.07, 12.88], [1.92, 2.71, 14.8], [0.0, 4.07, 14.8], [0.0, 1.36, 14.8], [0.0, 0.0, 16.72], [1.92, 1.36, 16.72], [1.92, 4.07, 16.72], [1.92, 2.71, 18.64], [0.0, 4.07, 18.64], [0.0, 1.36, 18.64], [3.84, -0.0, 20.55], [1.92, 1.35, 20.55], [1.92, 4.07, 20.55], [1.92, 2.7, 22.48], [3.84, 4.06, 22.46], [3.84, 1.35, 22.46], [3.84, -0.01, 24.35], [1.92, 1.4, 24.45], [1.92, 3.99, 24.46], [1.91, 2.55, 37.42], [3.83, 5.26, 37.56], [1.92, 5.26, 34.83], [3.83, 2.55, 34.82], [1.92, 2.54, 32.23], [3.84, 5.26, 32.23], [1.92, 5.21, 29.74], [3.84, 2.5, 29.54], [1.92, 2.69, 26.37], [3.84, -0.02, 27.34]], "largest_force_eV_per_A": 0.068}, "run_times": ["structure search with the learned potential PET-MAD and D3 (40 atoms): 82 s on 16 vCPUs (Intel Xeon).", "r²SCAN+rVV10 potentials and edges of a bulk crystal in our DFT code (3 atoms): 9 s on 16 vCPUs (Intel Xeon).", "HSE06 band edges of a bulk crystal in our DFT code (3 atoms): 5 s on 16 vCPUs (Intel Xeon).", "r²SCAN+rVV10 relaxation of a slab in our DFT code (40 atoms): 192 s on 16 vCPUs (AMD EPYC).", "r²SCAN+rVV10 single point of a slab in our DFT code, 3 runs (10 to 40 atoms): 17 to 103 s each on 16 vCPUs (AMD EPYC).", "r²SCAN+rVV10 relaxation of a slab in our DFT code, 2 runs (10 to 30 atoms): 21 to 24 s each on 16 vCPUs (AMD EPYC)."]}